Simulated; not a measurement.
{"formula": "Ba3CaRhO6", "space_group": "R-3c", "property": "effective masses", "method": {"name": "r²SCAN without spin–orbit coupling or phonons, as the bare bands' conductivity masses, averaged over each edge's carriers at 300 K", "program": "The DFT code and BoltzTraP2 26.3.1", "known_error": "We have no test on magnets or on bands as narrow as its electrons' and holes', whose masses depend strongly on the functional, and whose real carriers often hop as small polarons."}, "notes": ["A carrier's mass is the harmonic mean over directions.", "The distance to the next band is the least at one k-point, among the states within 0.1 eV of the edge.", "The masses are averaged over magnetic domains.", "A density-of-states mass is that of one band with both spins which would hold as many carriers.", "The moments are held in their order, which a real crystal may have lost at 300 K. Another order, even of nearly the same energy, can halve or double a heavy mass.", "Coordinates of k are in the reciprocal axes of the conventional cell.", "The remaining notes are on the crystal's structure and ground state.", "r²SCAN can choose the wrong magnetic order, or give one to a crystal that really has none."], "caution": "Some of these results are doubtful; see the notes after them.", "structure": {"cell": {"a": 10.241, "c": 11.7}, "sites": [["Ba", "18e", 0.3634, 0, 0.25], ["Ca", "6a", 0, 0, 0.25], ["Rh", "6b", 0, 0, 0], ["O", "36f", 0.0186, 0.168, 0.3943]], "relaxed_in": "r²SCAN", "starting_structure": "a guess, made by putting other elements into another crystal's structure, and relaxing or resizing it with learned potentials"}, "values": {"electron_mass_mₑ": 5.4, "electron_masses_by_direction_mₑ": {"in the ab plane": 4.7, "along c": 8.0}, "electron_density_of_states_mass_mₑ": 3.4, "effective_density_of_conduction_states_at_300_K_per_cm3": 1.6e+20, "conduction_bottom_at": "Γ", "distance_to_the_next_conduction_band_of_its_spin_eV": 0.0, "distance_to_the_conduction_bottom_of_the_other_spin_eV": 2.22, "hole_mass_mₑ": 4.4, "hole_masses_by_direction_mₑ": {"in the ab plane": 5.8, "along c": 3.0}, "hole_density_of_states_mass_mₑ": 4.5, "effective_density_of_valence_states_at_300_K_per_cm3": 2.4e+20, "valence_top_at": "near k = (0.14, 0.14, 0)", "distance_to_the_next_valence_band_of_its_spin_eV": 0.02, "distance_to_the_valence_top_of_the_other_spin_eV": 0.16}, "ground_state": {"method": "r²SCAN", "program": "dft", "energy_above_hull_meV_per_atom": 0, "magnetic_order": "ferromagnetic", "kind_of_order_is_decided_in_this_method": false}, "notes_on_the_results": {"notes": ["The valence band comes within 0.02 eV of its top at Γ too.", "The gap of these bands, 0.15 eV, is well under HSE06's, 1.52, but HSE06 can overstate the gaps of such compounds, so either may be the nearer.", "The real crystal may be a metal, without these band edges.", "The remaining notes are on the crystal's structure and ground state.", "The magnetic order is undecided, since the lowest states are too close to rank with confidence.", "A distortion to a lower symmetry strains the crystal by up to 0.7% and shifts atoms by up to 0.04 Å, which is averaged out in the structure that is given.", "Without a U, the gap in r²SCAN of a compound with moments on an open d shell can be several times too narrow.", "The ground state leaves out spin–orbit coupling, which is strong on Rh, and can change or remove the moments, and with them the order and any gap."]}, "run_times": {"this_property": ["r²SCAN single point with band energies, 6 runs (22 atoms, 120 k-points, spin-polarised): from 22 s (bands at 1 k-point) to 1.8 min (bands at 320 k-points) on 16 vCPUs (AMD EPYC), summing to 6.9 min.", "BoltzTraP2, band interpolation and Boltzmann transport (22 atoms, 10 bands, 552 irreducible k-points): 7 s on 4 vCPUs (AMD EPYC).", "Together these used 1.9 vCPU-hours."]}}